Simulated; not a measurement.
{"formula": "YNi4Sn2", "space_group": "I4/mcm", "property": "orbital make-up of the electronic states", "method": {"name": "r²SCAN, with Löwdin's projections of the states", "program": "our DFT code", "known_error": "In our tests on 61 crystals, our DFT code and VASP agreed within 0.05 eV on a centre and 1 point on a share nine times in ten, but another choice of orbitals often changes a share by 10 to 60% of itself, and typically moves a centre by 0.1 eV, or by 0.3 for an early metal's d and 0.7 for a metal's p."}, "notes": ["Our DFT code projects the states on free atoms' orbitals, made orthogonal by Löwdin's method, and our own script averages over energy, so counts and shares are approximate.", "A shell's centre is the mean energy of the middle 80% of its filled states, over all its element's atoms, and its marks are the means around their 10% and 90% points. Its count includes its share of the bonds, so a formally empty shell has one too.", "Energies are from the Fermi level, and states are counted down to −12 eV, or −17 for Y 4d, Sn 5s and Sn 5p. A shell may have gaps between its marks, so its centre is a mean and needn't be a level. Weight in a distant band can pull a mark far out, and the centre too.", "Densities of states are of both spins, and are converged to about 5%, except beside narrow peaks and in dips. Those at the Fermi level are averaged over about 0.1 eV, so beside a steep edge they take in its tail.", "The rest of the states lies in shells that aren't named, such as most elements' outer s, or in no orbital, as between the atoms. Most metals' empty p shells aren't projected on, so their neighbours' counts and shares take in part of that weight.", "The d shell of Y is wide enough to take in part of the neighbours' states, so its weight in the filled states and at the Fermi level can be too high.", "These states are calculated without spin–orbit coupling, which would split Sn 5p."], "structure": {"cell": {"a": 7.522, "c": 7.923}, "sites": [["Y", "4a", 0, 0, 0.25], ["Ni", "16l", 0.1387, 0.6387, 0.1661], ["Sn", "8h", 0.3401, 0.8401, 0]], "relaxed_in": "r²SCAN", "starting_structure": "a guess, made by putting other elements into another crystal's structure, and relaxing or resizing it with learned potentials"}, "values": {"filled_shells": {"Y 4d": {"electrons_per_atom": 2.1, "centre_eV": -2.63, "lower_mark_eV": -6.9, "upper_mark_eV": -0.3}, "Ni 3d": {"electrons_per_atom": 8.9, "centre_eV": -1.83, "lower_mark_eV": -3.3, "upper_mark_eV": -0.7}, "Sn 5s": {"electrons_per_atom": 1.4, "centre_eV": -8.4, "lower_mark_eV": -10.1, "upper_mark_eV": -4.2}, "Sn 5p": {"electrons_per_atom": 3.1, "centre_eV": -3.72, "lower_mark_eV": -6.1, "upper_mark_eV": -1.0}}, "states_at_the_fermi_level_per_eV_per_atom": 0.59, "mean_states_per_eV_per_atom_in_ranges_from_the_fermi_level": {"−1.5 to 0 eV": 1.57, "−0.3 to 0 eV": 0.62, "0 to 0.3 eV": 0.55, "0 to 1.5 eV": 0.4}, "shares_at_the_fermi_level_percent": {"Ni 3d": 55, "Y 4d": 18, "Sn 5p": 17, "Sn 5s": 2, "the rest": 9}, "states_at_the_fermi_level_per_eV_per_atom_of_its_element": {"Y 4d": 0.72, "Ni 3d": 0.56, "Sn 5s": 0.039, "Sn 5p": 0.34}}, "ground_state": {"method": "r²SCAN", "program": "our DFT code", "energy_above_hull_meV_per_atom": 5, "magnetic_order": "none"}, "notes_on_the_results": {"notes": ["Within 1.5 eV of the Fermi level the density of states, per eV and atom and averaged over about 0.1 eV, is highest (2.77) at −1.15 eV. It stays above half of that from −1.73 to −0.58 eV, which reaches beyond those 1.5 eV. Within 1.5 eV of the Fermi level it is lowest (0.22) at +1.05 eV."]}, "run_times": {"this_property": ["Our DFT code, r²SCAN single point with density of states (14 atoms, 7×7×7 k-mesh, 13×13×13 k-mesh for the density of states): 36 s on 16 vCPUs (AMD EPYC)."]}}